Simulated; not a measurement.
{"formula": "GeTaF7", "space_group": "P2_1", "property": "Raman spectrum", "method": {"name": "harmonic modes at Γ, from force constants by displacements in r²SCAN+rVV10, and Born charges and Raman tensors by perturbation theory in r²SCAN, with Placzek's formula for a powder's areas at 532 nm and 300 K, off resonance", "program": "The DFT code, with our own scripts for the modes, their symmetries and their areas", "known_error": "In our tests on 40 insulators, half of 110 measured Raman lines were met within 1.4%, and nine in ten within 7%; the line of largest area was the one that is measured strongest in 8 of 10 crystals (whose spectra we took from memory), and no efficiency was set against a measured one."}, "notes": ["Strongest means of largest area. Widths aren't calculated, and a narrow line may stand taller.", "Only a few kinds of bond are examined in naming a mode's motion, so it may also stretch others.", "Stability away from Γ wasn't calculated.", "The values leave out spin–orbit coupling.", "The remaining notes are on the crystal's structure and ground state.", "The gap of a halide in r²SCAN+rVV10 is typically 25 to 35% too narrow, by our tests."], "caution": "The crystal's structure or ground state is in some doubt; see the notes after the results.", "structure": {"cell": {"a": 4.871, "b": 7.359, "c": 6.556, "beta": 93.13}, "sites": [["Ge", "2a", 0.0981, 0, 0.1735], ["Ta", "2a", 0.4568, 0.4606, 0.2991], ["F", "2a", 0.1553, 0.4478, 0.4634], ["F", "2a", 0.1969, 0.6088, 0.137], ["F", "2a", 0.2188, 0.2554, 0.1529], ["F", "2a", 0.306, 0.7593, 0.6815], ["F", "2a", 0.3282, 0.1691, 0.6996], ["F", "2a", 0.3783, 0.9759, 0.403], ["F", "2a", 0.3959, 0.9479, -0.0052]], "relaxed_in": "r²SCAN+rVV10", "starting_structure": "a guess, made by putting other elements into another crystal's structure, and relaxing or resizing it with learned potentials"}, "values": {"lines_allowed_by_symmetry": 51, "strongest_line_cm-1": 694, "strongest_line_percent_of_area": 19, "strongest_line_efficiency_1e-9_per_cm_per_sr": 67, "total_efficiency_1e-9_per_cm_per_sr": 360, "lines": [{"frequency_cm-1": 34, "symmetry": "B", "area_percent_of_strongest": null, "kinetic_energy_and_motion": "F 98%"}, {"frequency_cm-1": 40, "symmetry": "A", "area_percent_of_strongest": null, "kinetic_energy_and_motion": "F 46%, Ta 45%"}, {"frequency_cm-1": 48, "symmetry": "A", "area_percent_of_strongest": null, "kinetic_energy_and_motion": "Ta 40%, F 40%, Ge 19%"}, {"frequency_cm-1": 75, "symmetry": "B", "area_percent_of_strongest": 2, "kinetic_energy_and_motion": "F 72%, Ge 17%"}, {"frequency_cm-1": 83, "symmetry": "A", "area_percent_of_strongest": 27, "kinetic_energy_and_motion": "F 60%, Ge 32%"}, {"frequency_cm-1": 87, "symmetry": "A", "area_percent_of_strongest": 60, "kinetic_energy_and_motion": "F 86%"}, {"frequency_cm-1": 94, "symmetry": "B", "area_percent_of_strongest": 2, "kinetic_energy_and_motion": "Ta 50%, Ge 25%, F 25%"}, {"frequency_cm-1": 100, "symmetry": "B", "area_percent_of_strongest": 6, "kinetic_energy_and_motion": "F 75%, Ge 21%"}, {"frequency_cm-1": 109, "symmetry": "A", "area_percent_of_strongest": 38, "kinetic_energy_and_motion": "F 73%, Ge 26%"}, {"frequency_cm-1": 117, "symmetry": "A", "area_percent_of_strongest": 5, "kinetic_energy_and_motion": "F 66%, Ge 19%"}, {"frequency_cm-1": 140, "symmetry": "B", "area_percent_of_strongest": 7, "kinetic_energy_and_motion": "F 73%, Ge 27%"}, {"frequency_cm-1": 145, "symmetry": "A", "area_percent_of_strongest": 30, "kinetic_energy_and_motion": "F 72%, Ge 28%"}, {"frequency_cm-1": 147, "symmetry": "B", "area_percent_of_strongest": 10, "kinetic_energy_and_motion": "F 58%, Ge 38%"}, {"frequency_cm-1": 153, "symmetry": "A", "area_percent_of_strongest": 42, "kinetic_energy_and_motion": "F 77%, Ge 20%"}, {"frequency_cm-1": 155, "symmetry": "B", "area_percent_of_strongest": 3, "kinetic_energy_and_motion": "F 76%, Ge 20%"}, {"frequency_cm-1": 164, "symmetry": "B", "area_percent_of_strongest": 3, "kinetic_energy_and_motion": "F 71%, Ge 24%"}, {"frequency_cm-1": 189, "symmetry": "A", "area_percent_of_strongest": 14, "kinetic_energy_and_motion": "F 58%, Ta 25%, Ge 17%"}, {"frequency_cm-1": 192, "symmetry": "A", "area_percent_of_strongest": 21, "kinetic_energy_and_motion": "Ge 46%, F 45%"}, {"frequency_cm-1": 209, "symmetry": "B", "area_percent_of_strongest": 3, "kinetic_energy_and_motion": "F 43%, Ge 29%, Ta 27%"}, {"frequency_cm-1": 219, "symmetry": "A", "area_percent_of_strongest": 7, "kinetic_energy_and_motion": "F 72%, Ge 15%"}, {"frequency_cm-1": 223, "symmetry": "B", "area_percent_of_strongest": 2, "kinetic_energy_and_motion": "F 74%, Ta 19%"}, {"frequency_cm-1": 234, "symmetry": "A", "area_percent_of_strongest": 5, "kinetic_energy_and_motion": "F 71%, Ta 17%"}, {"frequency_cm-1": 234, "symmetry": "B", "area_percent_of_strongest": 2, "kinetic_energy_and_motion": "F 90%"}, {"frequency_cm-1": 247, "symmetry": "A", "area_percent_of_strongest": 2, "kinetic_energy_and_motion": "F 79%, Ta 15%"}, {"frequency_cm-1": 255, "symmetry": "B", "area_percent_of_strongest": 1, "kinetic_energy_and_motion": "F 72%, Ta 17%"}, {"frequency_cm-1": 269, "symmetry": "A", "area_percent_of_strongest": 7, "kinetic_energy_and_motion": "F 95%"}, {"frequency_cm-1": 272, "symmetry": "A", "area_percent_of_strongest": 7, "kinetic_energy_and_motion": "F 95%"}, {"frequency_cm-1": 274, "symmetry": "B", "area_percent_of_strongest": 1, "kinetic_energy_and_motion": "F 79%, Ge 17%"}, {"frequency_cm-1": 295, "symmetry": "A", "area_percent_of_strongest": 4, "kinetic_energy_and_motion": "F 95%"}, {"frequency_cm-1": 300, "symmetry": "B", "area_percent_of_strongest": 1, "kinetic_energy_and_motion": "F 88%"}, {"frequency_cm-1": 309, "symmetry": "B", "area_percent_of_strongest": 2, "kinetic_energy_and_motion": "F 87%"}, {"frequency_cm-1": 313, "symmetry": "A", "area_percent_of_strongest": 2, "kinetic_energy_and_motion": "F 86%"}, {"frequency_cm-1": 325, "symmetry": "A", "area_percent_of_strongest": 3, "kinetic_energy_and_motion": "F 93%"}, {"frequency_cm-1": 328, "symmetry": "B", "area_percent_of_strongest": 2, "kinetic_energy_and_motion": "F 95%"}, {"frequency_cm-1": 351, "symmetry": "B", "area_percent_of_strongest": 3, "kinetic_energy_and_motion": "F 98%"}, {"frequency_cm-1": 362, "symmetry": "B", "area_percent_of_strongest": 1, "kinetic_energy_and_motion": "F 99%"}, {"frequency_cm-1": 367, "symmetry": "A", "area_percent_of_strongest": 6, "kinetic_energy_and_motion": "F 97%"}, {"frequency_cm-1": 384, "symmetry": "A", "area_percent_of_strongest": 11, "kinetic_energy_and_motion": "F 99%"}, {"frequency_cm-1": 387, "symmetry": "B", "area_percent_of_strongest": 6, "kinetic_energy_and_motion": "F 99%; stretches Ta–F and Ge–F"}, {"frequency_cm-1": 411, "symmetry": "A", "area_percent_of_strongest": 8, "kinetic_energy_and_motion": "F 99%; stretches Ta–F and Ge–F"}, {"frequency_cm-1": 415, "symmetry": "B", "area_percent_of_strongest": 3, "kinetic_energy_and_motion": "F 97%; stretches Ta–F and Ge–F"}, {"frequency_cm-1": 446, "symmetry": "A", "area_percent_of_strongest": 17, "kinetic_energy_and_motion": "F 97%; stretches Ta–F and Ge–F"}, {"frequency_cm-1": 465, "symmetry": "B", "area_percent_of_strongest": 2, "kinetic_energy_and_motion": "F 96%; stretches Ta–F and Ge–F"}, {"frequency_cm-1": 516, "symmetry": "B", "area_percent_of_strongest": "<1", "kinetic_energy_and_motion": "F 92%; stretches Ta–F"}, {"frequency_cm-1": 533, "symmetry": "A", "area_percent_of_strongest": 5, "kinetic_energy_and_motion": "F 89%; stretches Ta–F"}, {"frequency_cm-1": 615, "symmetry": "A", "area_percent_of_strongest": 7, "kinetic_energy_and_motion": "F 88%; stretches Ta–F"}, {"frequency_cm-1": 635, "symmetry": "B", "area_percent_of_strongest": 3, "kinetic_energy_and_motion": "F 87%; stretches Ta–F"}, {"frequency_cm-1": 643, "symmetry": "A", "area_percent_of_strongest": 5, "kinetic_energy_and_motion": "F 89%; stretches Ta–F"}, {"frequency_cm-1": 654, "symmetry": "B", "area_percent_of_strongest": 3, "kinetic_energy_and_motion": "F 90%; stretches Ta–F"}, {"frequency_cm-1": 694, "symmetry": "A", "area_percent_of_strongest": 100, "kinetic_energy_and_motion": "F 99%; stretches Ta–F"}, {"frequency_cm-1": 695, "symmetry": "B", "area_percent_of_strongest": 30, "kinetic_energy_and_motion": "F 97%; stretches Ta–F"}], "optical_modes_by_where_symmetry_allows_them": {"Raman and infrared": "26A + 25B"}, "mean_electronic_permittivity": 2.78}, "ground_state": {"method": "r²SCAN+rVV10", "program": "dft", "energy_above_hull_meV_per_atom": 0, "magnetic_order": "none"}, "notes_on_the_results": {"notes": ["Its lines under 50 cm⁻¹ aren't counted among the strongest, in the shares or in the efficiencies. They lie close to the laser's own line, and their areas go nearly as the inverse square of an unsure frequency. As calculated, and in percent of the strongest line above 50 cm⁻¹, those areas are 35 at 34, 41 at 40 and 8 at 48 cm⁻¹.", "A spectrum might not resolve the strongest and the line at 694.8 cm⁻¹. As one line, they would have an efficiency of 87.5 × 10⁻⁹ per cm and steradian, but only vibrations that symmetry makes equal count as one line here.", "In the vibration at 694 cm⁻¹, with the largest move of an atom taken as 0.1 Å, the first-order changes of length include +0.02 to +0.10 Å for Ta–F (1.86 to 2.10 Å long, and changing most at 1.86) and −0.03 Å for Ge–F (1.95 to 1.98 Å long).", "For the three strongest lines above 50 cm⁻¹, the sites with at least 15% of the kinetic energy are: F5 (43%) and F1 (23%) in the A line at 694 cm⁻¹; F7 (22%), F2 (20%) and F5 (19%) in the A line at 87 cm⁻¹; F4 (28%) and Ge (20%) in the A line at 153 cm⁻¹. An element's sites are numbered in the structure's order.", "Polar modes are given at their transverse frequencies, with only the Raman area that is scattered within about 15 cm⁻¹ of those. Their longitudinal and oblique waves scatter at other frequencies, up to 708 cm⁻¹, and are left out of the lines, the total and the shares.", "The remaining notes are on the crystal's structure and ground state.", "In a separate calculation of its elastic constants at 0 K, a strain lowered the structure's energy, so it came out mechanically unstable. These values are for it undistorted."]}, "run_times": {"this_property": ["r²SCAN+rVV10 finite-difference Γ-point phonons with their ground state (18 atoms, 45 k-points): 3.1 min on 16 vCPUs (AMD EPYC).", "r²SCAN DFPT permittivity and Born charges with their ground state (18 atoms, 45 k-points, further k-points of its own for the field's response): 13 s on 16 vCPUs (AMD EPYC).", "r²SCAN DFPT Raman tensors and χ⁽²⁾ with their ground state (18 atoms, 36 k-points, further k-points of its own for the field's response): 47 s on 16 vCPUs (AMD EPYC).", "Together these used 66 vCPU-minutes."]}}